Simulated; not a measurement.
{"reaction": "NiCl2 + HCl → NiHCl3", "what": "Oxidative addition in the gas: the metal inserts into the Cl–H bond of HCl.", "about": "One reaction of two uncharged molecules in the gas. The first is a precursor for atomic layer or chemical vapour deposition, a fragment of one or the product of its earlier exchanges, and the other a co-reactant, etchant, by-product or radical that it may meet. Such reactions run where doses overlap, and are only analogues of those on a surface. The reaction was listed by rule, so the same pair may react faster in another way, and its molecules may never have been made. Each is taken as a monomer, though some, such as BH3 and many of Al's, dimerise. Formulas show which atoms are joined, and no multiple bonds.", "method": {"program": "PySCF 2.15.1, in Gaussian basis sets with density fitting. Elements beyond Kr have scalar-relativistic core potentials, and lighter ones no relativity.", "search": "The learned potential OrbMol-v2 searched each molecule's shapes, conformers and spins. It sought the path from random guesses with the bonds half made, and by drawing the free molecules together, and followed each saddle down on both sides. Isomers of one complex are taken to interconvert freely.", "structures": "The lowest few forms of each molecule and the lowest path's saddles were relaxed in ωB97X-D3(BJ), in def2-TZVP with def2-SVP on C and H. So were that path's intermediates, and the reactants' complex and the deepest one where the potential binds them by over 34 kJ/mol, in one whole spin. That functional also gave the harmonic vibrations (by finite differences), the dipoles, the Mayer bond orders and the Hirshfeld charges, whose free atoms are spherical, spin-restricted Hartree–Fock ones.", "energies": "Single points on those structures in def2-TZVPD, with no counterpoise correction. ωB97M-V is the main method, and each molecule has the spin that is lowest in it. Open shells are unrestricted, and so is a singlet saddle, pair's complex or molecule with a partly filled d shell, where ωB97X-D3(BJ) finds that lower. Those states were tested for stability only in that functional, from which the others start. The d⁰ molecules of Cr, Ru and Os were tested too, unless a doubt says otherwise, but are taken as open shells only where all four functionals prefer that by 8 kJ/mol or more, since exact exchange favours it. Other singlet molecules are restricted and untested. r²SCAN has no exact exchange, and usually puts barriers too low. Spin–orbit coupling is left out, but for the levels of free O, OH and halogen atoms, which are from separate first-order PBE0 runs in our DFT code.", "CCSD(T)": "On restricted Hartree–Fock orbitals with a frozen core, in def2-TZVPP, plus MP2's change on going to def2-QZVPP. It isn't extrapolated to a complete basis. Transition metals' outer s and p shells, and the d shells of Ga to Br and In to I, are correlated in these valence bases with no counterpoise correction, which overbinds their saddles and complexes (by up to 26 kJ/mol, or 39%, in a few tests in MP2).", "thermal_terms": "Ideal gases at 1 bar, of rigid rotors with unscaled harmonic vibrations, each in one conformer. The entropy of modes under about 100 cm⁻¹ is damped by Grimme's formula. All the methods share these terms."}, "known_errors": ["Against measurements on small molecules, ωB97M-V missed three of our five marks. Its reaction enthalpies are off by 7 kJ/mol on average (8%) in 27 cases with no transition metal, which passed, and by 20 (24%) in 14 with one, which missed. Its 16 rates of abstraction are off threefold on average, which passed. Its 12 other rates are off twentyfold, and their changes between like cases by 106%, which missed. The worst are its only two of transition metals: Ti(NMe2)4 with NH3 is ten million times too slow, for no known reason, and Fe(CO)4 with H2, which changes spin, 20,000 times too fast. Its 20 activation energies are off by 7 kJ/mol (42%), which missed. In that order CCSD(T), which lacks that Ti case, is off by 6%, 16%, elevenfold, eightfold and 21%. Four more cases have no calculated rate. Nearly all the rates are of silanes and germanes, and none is of Mo, W, Ru, Rh or Ir, nor of an exchange between centres, a silylation, an addition to an oxo or a transfer of O.", "In 47 random cases with a rate, most of them small, a separate search from other random starts gave one over ten times higher in 1 (2%), by 300,000 times, and over ten times lower in 2.", "DFT refines only the potential's lowest saddle for a stage, unless that fails. "], "molecules": {"NiCl2": {"spin": "triplet", "charges_e": ["Ni +0.41"], "dipole_D": 0.01, "symmetry_number": 2}, "HCl": {"spin": "singlet", "reacting_bonds": ["Cl–H 1.28 Å, order 0.99"], "charges_e": ["Cl -0.13"], "dipole_D": 1.26, "symmetry_number": 1}, "NiHCl3": {"spin": "triplet", "reacting_bonds": ["Ni–Cl 2.07 Å, order 1.03", "Ni–H 1.42 Å, order 0.78"], "charges_e": ["Ni +0.22"], "dipole_D": 1.13, "symmetry_number": 1}}, "the_parted_bond_in_the_product": "Cl–H 2.16 Å, order 0.12", "reaction_enthalpy_at_298_K_kJ_mol": {"ωB97M-V": 228.2, "PW6B95-D3(BJ)": 209.3, "PBE0-D3(BJ)": 206.7, "r²SCAN-D4": 167.2, "CCSD(T)": 203.4, "range": "61.0 kJ/mol, 30% of their mean size", "signs": "agree"}, "of_which_zero_point_kJ_mol": 2.0, "reaction_entropy_at_298_K_J_mol_K": -110.3, "ωB97M-V_reaction_free_energy_at_1_bar_kJ_mol": {"100 °C": 269.4, "200 °C": 280.3, "300 °C": 291.2, "400 °C": 301.9}, "paths": [{"whole_spin": "triplet", "tries": 192, "path": "The lowest found, which DFT didn't confirm whole, so it has no rate. A lower one may exist.", "stages": [{"no_saddle_in_DFT": "The potential has one between the reactants' complex and the product. DFT converged one from it, but its descents didn't reach those minima.", "electronic_energy_of_the_potentials_saddle_over_the_free_reactants_kJ_mol": {"ωB97M-V": 223.2, "PW6B95-D3(BJ)": 203.9, "PBE0-D3(BJ)": 201.9, "r²SCAN-D4": 173.1, "range": "50.1 kJ/mol, 25% of their mean size", "signs": "agree"}}], "lowest_complexes_found": [{"what": "the reactants' complex", "enthalpy_over_the_free_reactants_at_298_K_kJ_mol": {"ωB97M-V": -37.0, "PW6B95-D3(BJ)": -34.3, "PBE0-D3(BJ)": -37.5, "r²SCAN-D4": -36.2, "range": "3.2 kJ/mol, 9% of their mean size", "signs": "agree"}, "entropy_at_298_K_J_mol_K": -102.7, "parting": ["Cl–H 1.29 Å, order 0.94"], "forming": ["Ni–Cl 2.43 Å, order 0.38", "Ni–H 2.76 Å, order 0.00"], "charge_on_the_first_reactants_atoms_e": -0.22, "spin_on_them": 1.94}]}], "doubts": ["Some of these results are doubtful; see the notes after them."], "notes_on_the_results": {"doubts": ["In ωB97X-D3(BJ) NiHCl3 has a triplet form at least 262 kJ/mol lower, in which a new Cl–H bond has formed and a ligand has left the Ni, so it may not last."]}, "run_times": ["search over shapes, conformers and spins, with the learned potential OrbMol-v2, 3 runs (2 to 5 atoms): 10 to 29 s each on 4 vCPUs (AMD EPYC, Intel Xeon).", "ωB97X-D3(BJ) relaxations and vibrations, and single points in four functionals, in PySCF, 3 runs (3 to 5 atoms): 596 to 2,853 s each on 16 vCPUs (AMD EPYC).", "ωB97X-D3(BJ) relaxations and vibrations, and single points in four functionals, in PySCF (2 atoms): 8 s on 4 vCPUs (AMD EPYC).", "search for a reaction's path, with the learned potential OrbMol-v2, 2 runs (5 atoms): 79 to 137 s each on 16 vCPUs (AMD EPYC).", "ωB97X-D3(BJ) saddle search and vibrations, and single points in four functionals, in PySCF (5 atoms): 1,847 s on 8 vCPUs (Intel Xeon).", "ωB97X-D3(BJ) relaxation of a complex, its vibrations, and single points in four functionals, in PySCF (5 atoms): 519 s on 8 vCPUs (Intel Xeon).", "CCSD(T) in a triple-zeta basis, and MP2 in that and a quadruple-zeta one, in PySCF, 2 runs (3 to 5 atoms): 410 to 1,278 s each on 8 vCPUs (AMD EPYC).", "CCSD(T) in a triple-zeta basis, and MP2 in that and a quadruple-zeta one, in PySCF (2 atoms): 4 s on 4 vCPUs (AMD EPYC)."]}